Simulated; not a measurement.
{"formula": "SrSi(AsO4)2", "space_group": "C2/m", "property": "Bader charges", "method": {"name": "r²SCAN, with Bader's analysis of the density", "program": "our DFT code", "known_error": "In our tests on over 100 crystals, our DFT code's and VASP's mean charges of an element differed by 0.01 e in the median, and by about 0.3 e at most, in perchlorates, where our DFT code's match a calculation with all the electrons."}, "notes": ["Sites are numbered by element in the order of the structure's list, and are given only where an element's atoms differ by 0.05 e or more.", "A Bader charge is not an oxidation state: in a salt it's usually smaller, and in an alloy it also counts how the atoms share the space.", "Our own script averages the atoms' charges, and gives any maximum of the density on a bond between two like atoms of a non-metal or metalloid to those atoms.", "The remaining notes are on the crystal's structure and ground state.", "The gap in r²SCAN is typically 20 to 30% too narrow, by our tests."], "values": {"mean_charges_e": {"Sr": 1.72, "Si": 3.36, "As": 2.87, "O": -1.35}, "charges_of_unlike_sites_e": {"O1": -1.36, "O2": -1.26, "O3": -1.39}, "mean_basin_volumes_Å3": {"Sr": 17.6, "Si": 2.5, "As": 7.5, "O": 14.3}}, "structure": {"cell": {"a": 7.902, "b": 5.207, "c": 7.33, "beta": 93.94}, "sites": [["Sr", "2a", 0, 0, 0], ["Si", "2c", 0, 0, 0.5], ["As", "4i", 0.3672, 0, 0.6992], ["O", "4i", 0.2198, 0, 0.5239], ["O", "4i", 0.3104, 0, 0.9123], ["O", "8j", 0.0066, 0.2365, 0.3214]], "relaxed_in": "r²SCAN", "starting_structure": "a guess, made by putting other elements into a structure that a learned potential had relaxed, and scaling its cell"}, "ground_state": {"method": "r²SCAN", "program": "our DFT code", "energy_above_hull_meV_per_atom": 71, "magnetic_order": "none"}, "run_times": {"this_property": ["Our DFT code, r²SCAN single point with Bader charges (12 atoms, 288 k-points): 27 s on 4 vCPUs (AMD EPYC)."]}}